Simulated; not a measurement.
{"step": "CCHCCHO* → CCHO* + CHC*", "face": "Mo(321)", "method": "r²SCAN+rVV10 single points in two plane-wave PAW programs, our DFT code and VASP 6.6.1 (at 600 eV, mostly on its GW or hard potentials, with real-space projectors and from a rough start in RPBE), on a saddle and the minima on its two sides, as rev-vdW-DF2 made them from a learned potential's path. They share the slab of 66 atoms, the k-mesh and the smearing. Both values are without spin, so that they can be compared. rev-vdW-DF2 found no moment at the saddle, though r²SCAN may have a lower, magnetic state. The minima needn't be the lowest states of the reactants and products, and a star marks what is adsorbed. This tests the programs, and says nothing of the functional's own error.", "bonded": {"before": "C to 4 Mo (×2); C to 3 Mo (×2); O to 2 Mo", "top": "C to 4 Mo (×2); C to 3 Mo (×2); O to 2 Mo", "after": "C to 4 Mo (×2); C to 3 Mo; C to 2 Mo; O to 2 Mo"}, "top_above_the_minimum_before_it_eV": {"our DFT code": 0.088, "VASP": 0.09, "difference": "0.002 eV, of values near zero"}, "top_above_the_minimum_after_it_eV": {"our DFT code": 0.892, "VASP": 0.89, "difference": "0.002 eV, 0.2% of their mean size"}, "run_times": ["r²SCAN+rVV10 single point on a slab in our DFT code, with a search for lower electronic states, 3 runs (73 atoms): 152 to 570 s each on 16 vCPUs (AMD EPYC, Intel Xeon)."]}